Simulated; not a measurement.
{"formula": "RbPTeO5", "space_group": "P-1", "property": "Bader charges", "method": {"name": "r²SCAN, with Bader's analysis of the density", "program": "our DFT code", "known_error": "In our tests on over 100 crystals, our DFT code's and VASP's mean charges of an element differed by 0.01 e in the median, and by about 0.3 e at most, in perchlorates, where our DFT code's match a calculation with all the electrons."}, "notes": ["Sites are numbered by element in the order of the structure's list, and are given only where an element's atoms differ by 0.05 e or more.", "A Bader charge is not an oxidation state: in a salt it's usually smaller, and in an alloy it also counts how the atoms share the space.", "Our own script averages the atoms' charges, and gives any maximum of the density on a bond between two like atoms of a non-metal or metalloid to those atoms.", "The values leave out spin–orbit coupling.", "The remaining notes are on the crystal's structure and ground state.", "The gap in r²SCAN is typically 20 to 30% too narrow, by our tests."], "values": {"mean_charges_e": {"Rb": 0.9, "P": 3.85, "Te": 2.48, "O": -1.45}, "charges_of_unlike_sites_e": {"O1": -1.5, "O2": -1.57, "O3": -1.49, "O4": -1.46, "O5": -1.21}, "mean_basin_volumes_Å3": {"Rb": 26.4, "P": 2.9, "Te": 18.7, "O": 16.3}}, "structure": {"cell": {"a": 6.575, "b": 6.845, "c": 7.476, "alpha": 115.11, "beta": 101.68, "gamma": 106.92}, "sites": [["Rb", "2i", 0.146, 0.3024, 0.3415], ["P", "2i", 0.1474, 0.3365, 0.8289], ["Te", "2i", 0.4327, 0.8421, 0.2474], ["O", "2i", 0.0933, 0.8182, 0.1938], ["O", "2i", 0.1527, 0.5082, 0.7549], ["O", "2i", 0.2348, 0.15, 0.7089], ["O", "2i", 0.3013, 0.4742, 0.0744], ["O", "2i", 0.4409, 0.7989, 0.4816]], "relaxed_in": "r²SCAN", "starting_structure": "a guess, made by putting other elements into another crystal's structure, and relaxing or resizing it with learned potentials"}, "ground_state": {"method": "r²SCAN", "program": "our DFT code", "energy_above_hull_meV_per_atom": 0, "magnetic_order": "none"}, "notes_on_the_results": {"notes": ["The basins leave out 4% of the cell, where the density is under 0.001 electrons per bohr³."]}, "run_times": {"this_property": ["Our DFT code, r²SCAN single point with Bader charges (16 atoms, 150 k-points): 24 s on 16 vCPUs (Intel Xeon)."]}}